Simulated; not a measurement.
{"property": "energy of slip along a plane", "host": "NiGa", "host_structure": "B2", "slip": "slip by [0 0 1] on (1 0 0)", "series": ["The slip by [0 0 1] on (1 0 0) in B2 crystals", "Slip in B2 NiGa"], "definition": "It's the generalised stacking-fault energy: the excess over the perfect crystal, for each unit of area, as the crystal above a plane slips on that below. Its highest value is the unstable fault energy, and isn't a dislocation's Peierls barrier. On the straight path the atoms and the cell relax only along the normal. Its second half mirrors its first. No atom relaxes along the vector, and the plane keeps its smallest cell, so a lower route may exist.", "method": "r²SCAN, with plane waves and PAW, in a leaning periodic cell of 16 atoms with no vacuum, and one slip plane in its 23 Å. The learned potential PET-MAD mapped 121 shifts, up to 1.0 Å to either side of the straight path. It found no route over 4% lower, and r²SCAN's top fell by under 2% when it was shaken and freed sideways. The plane waves faded out smoothly about a cutoff of 480 eV, with Gaussian smearing of 0.2 eV, and energies are taken to zero width. It was relaxed on 11×11×1 (generalised) k-points, and its energy is on 19×19×2 (generalised). The DFT code's search for lower electronic states ran on each final structure, and included magnetic ones. PBEsol, RPBE and LDA repeated the highest points as single points on r²SCAN's structures, at 360, 360 and 360 eV. The structures were scaled by 0.999 for PBEsol, 1.024 for RPBE and 0.987 for LDA, which brings the pure host to that functional's own volume. There is no spin–orbit coupling, and no vibration or temperature. Neighbours are listed out to 3.04 Å, or to 1.22 times the nearest one's distance if that is more.", "known_errors": "The energy of slip hasn't been checked against measurements. Cells half as long again moved six curves' tops by 0.3% on average. A search on a wider grid, with about four times the points, found no lower unbroken path for any of 20 curves drawn at random.", "geometry_r2SCAN": {"vector_in_the_printed_cells_ang": [0.0, -2.878, 0.0], "its_length_ang": 2.878, "gap_between_the_atomic_planes_ang": 1.439}, "straight_path": {"highest_energy_mJ_per_m2": {"r2SCAN": 804, "PBEsol": 813, "RPBE": 597, "LDA": 820}, "agreement": "The methods agree on the sign. They span 223, or 29% of their mean size.", "its_share_of_the_vector": 0.5, "steepest_slope_r2SCAN_GPa": 10.82, "curve_r2SCAN": {"share_of_the_vector": [0.1, 0.2, 0.3, 0.4, 0.5], "energy_mJ_per_m2": [186, 480, 667, 770, 804], "restoring_stress_GPa": [10.62, 8.46, 4.63, 2.19, 0.0], "expansion_along_the_normal_ang": [0.06, 0.2, 0.33, 0.42, 0.47], "shortest_distance_across_the_plane_ang": ["Ni–Ga 2.40", "Ni–Ga 2.39", "Ni–Ga 2.41", "Ni–Ga 2.42", "Ni–Ga 2.43"]}, "at_the_highest_point_r2SCAN": {"on_the_coarser_mesh_mJ_per_m2": 833, "nearest_inequivalent_atoms": [{"element": "Ni", "height_ang": -3.76, "neighbours_ang": "4 Ga at 2.486, 4 Ga at 2.510, 1 Ni at 2.782, 1 Ni at 2.860, 4 Ni at 2.878", "bader_charge_e": -0.33}, {"element": "Ga", "height_ang": -2.29, "neighbours_ang": "4 Ni at 2.421, 4 Ni at 2.510, 4 Ga at 2.878, 1 Ga at 2.898", "bader_charge_e": 0.35}, {"element": "Ni", "height_ang": -0.98, "neighbours_ang": "4 Ga at 2.421, 2 Ga at 2.430, 1 Ni at 2.782, 4 Ni at 2.878", "bader_charge_e": -0.28}, {"element": "Ga", "height_ang": 0.98, "neighbours_ang": "2 Ni at 2.430, 4 Ni at 2.525, 4 Ga at 2.878, 1 Ga at 2.907", "bader_charge_e": 0.27}, {"element": "Ni", "height_ang": 2.47, "neighbours_ang": "4 Ga at 2.477, 4 Ga at 2.525, 1 Ni at 2.854, 4 Ni at 2.878", "bader_charge_e": -0.35}, {"element": "Ga", "height_ang": 3.89, "neighbours_ang": "4 Ni at 2.477, 4 Ni at 2.494, 4 Ga at 2.878, 1 Ga at 2.889, 1 Ga at 2.907", "bader_charge_e": 0.34}], "cell_ang": [[2.878, 0.0, 0.0], [0.0, 2.878, 0.0], [0.0, -1.439, 23.491]], "atoms_ang": ["Ga 1.439 1.439 0.650", "Ni 0.000 0.000 2.084", "Ga 1.439 1.439 3.532", "Ni 0.000 0.000 4.980", "Ga 1.439 1.439 6.412", "Ni 0.000 0.000 7.840", "Ga 1.439 1.439 9.309", "Ni 0.000 0.000 10.621", "Ga 1.439 0.000 12.579", "Ni 0.000 1.439 14.074", "Ga 1.439 0.000 15.486", "Ni 0.000 1.439 16.928", "Ga 1.439 0.000 18.375", "Ni 0.000 1.439 19.811", "Ga 1.439 0.000 21.254", "Ni 0.000 1.439 22.701"]}}, "perfect_crystal_r2SCAN": {"space_group": "Pm-3m (221)", "unstrained_cell_to_which_the_indices_refer": {"a_ang": 2.878, "b_ang": 2.878, "c_ang": 2.878, "alpha": 90.0, "beta": 90.0, "gamma": 90.0}, "bulk_modulus_at_fixed_shape_and_sites_GPa": 177, "atoms": [{"element": "Ga", "neighbours_ang": "8 Ni at 2.492, 6 Ga at 2.878", "bader_charge_e": 0.34}, {"element": "Ni", "neighbours_ang": "8 Ga at 2.492, 6 Ni at 2.878", "bader_charge_e": -0.34}]}, "run_times": ["r²SCAN relaxation of the perfect crystal, in the DFT code (2 atoms): 16 s on 8 vCPUs (AMD EPYC).", "a search of paths of slip on the learned potential PET-MAD (10 atoms): 28 s on 16 vCPUs (AMD EPYC).", "r²SCAN single points of the perfect crystal, in the DFT code (16 atoms): 378 s on 8 vCPUs (AMD EPYC 9755).", "r²SCAN relaxations and single points along a slip, in the DFT code, 2 runs (16 atoms): 459 to 1,206 s each on 16 vCPUs (Intel Xeon 6975P-C).", "PBEsol search for the perfect crystal's volume, in the DFT code (2 atoms): 13 s on 8 vCPUs (Intel Xeon).", "PBEsol single points on r²SCAN's structures, in the DFT code (16 atoms): 149 s on 16 vCPUs (Intel Xeon Platinum 8488C).", "RPBE search for the perfect crystal's volume, in the DFT code (2 atoms): 22 s on 8 vCPUs (Intel Xeon).", "RPBE single points on r²SCAN's structures, in the DFT code (16 atoms): 99 s on 16 vCPUs (Intel Xeon 6975P-C).", "LDA search for the perfect crystal's volume, in the DFT code (2 atoms): 14 s on 8 vCPUs (Intel Xeon).", "LDA single points on r²SCAN's structures, in the DFT code (16 atoms): 154 s on 16 vCPUs (Intel Xeon Platinum 8488C)."]}